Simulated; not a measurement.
{"series": "Nb in conducting borides, oxides and phosphides, between the sites", "what_changes": "the host", "about": "These values are gathered from the members' own records, and the series may have further members that aren't given here. A pair of members is compared in the methods that have both. The methods disagree on it if two put it in opposite orders, each by more than any stated margin, and it's otherwise too close to tell if one is within that margin. Signs are counted likewise. A percentage is null where the mean size is within the margin. Agreement between methods doesn't show that they're right.", "quantities": [{"quantity": "the solution energy from the guest's element, in eV", "methods_and_checks": [{"for": ["TiB₂", "ZrB₂", "MoP", "HfB₂", "TaB₂"], "about": "Calculated in the DFT code at 0 K, at r²SCAN's structures, which began from a learned potential's search. The other methods are single points. These solution energies haven't been checked against measurements."}, {"for": ["RuO₂"], "about": "The other methods are single points. These solution energies haven't been checked against measurements."}], "members": [{"member": "TiB₂", "note": "In its lowest form the guest has taken a host atom's site, and pushed that atom out. Its own record lists a doubt.", "r²SCAN": 11.65, "PBEsol": 11.32, "RPBE": 11.27, "optB86b-vdW": 11.18}, {"member": "ZrB₂", "note": "In its lowest form the guest has taken a host atom's site, and pushed that atom out. Its own record lists a doubt.", "r²SCAN": 13.27, "PBEsol": 13.36, "RPBE": 12.79, "optB86b-vdW": 13.06}, {"member": "MoP", "note": "In its lowest form the guest has taken a host atom's site, and pushed that atom out.", "r²SCAN": 6.63, "PBEsol": 6.79, "RPBE": 6.3, "optB86b-vdW": 6.54}, {"member": "RuO₂"}, {"member": "HfB₂", "note": "In its lowest form the guest has taken a host atom's site, and pushed that atom out. Its own record lists a doubt.", "r²SCAN": 14.5, "PBEsol": 14.44, "RPBE": 13.71, "optB86b-vdW": 14.09}, {"member": "TaB₂", "note": "In its lowest form the guest has taken a host atom's site, and pushed that atom out. Its own record lists a doubt.", "r²SCAN": 11.06, "PBEsol": 11.5, "RPBE": 10.49, "optB86b-vdW": 10.8}]}, {"quantity": "the migration barrier as an interstitial, along the easiest direction, in eV", "methods_and_checks": [{"for": ["ZrB₂", "MoP", "HfB₂", "TaB₂"], "about": "Calculated in the DFT code at 0 K, at r²SCAN's structures, which began from a learned potential's search. The other methods are single points. Interstitials' barriers in compounds haven't been checked against measurements."}, {"for": ["RuO₂"], "about": "The other methods are single points. Interstitials' barriers in compounds haven't been checked against measurements."}], "members": [{"member": "ZrB₂", "note": "In its lowest form the guest has taken a host atom's site, and pushed that atom out. Its own record lists a doubt.", "r²SCAN": 1.41, "PBEsol": 1.27, "RPBE": 1.38, "optB86b-vdW": 1.37}, {"member": "MoP", "note": "In its lowest form the guest has taken a host atom's site, and pushed that atom out.", "r²SCAN": 1.45, "PBEsol": 1.32, "RPBE": 1.36, "optB86b-vdW": 1.35}, {"member": "RuO₂"}, {"member": "HfB₂", "note": "In its lowest form the guest has taken a host atom's site, and pushed that atom out. Its own record lists a doubt.", "r²SCAN": 1.75, "PBEsol": 1.5, "RPBE": 1.69, "optB86b-vdW": 1.65}, {"member": "TaB₂", "note": "In its lowest form the guest has taken a host atom's site, and pushed that atom out. Its own record lists a doubt.", "r²SCAN": 1.37, "PBEsol": 1.16, "RPBE": 1.2, "optB86b-vdW": 1.18}]}]}